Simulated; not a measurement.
{"material": "amorphous Ge₃₉Se₃₀.₅Te₃₀.₅", "family": "chalcogenide glasses", "design": {"Ge": 39, "As": 0, "Sb": 0, "Si": 0, "Ga": 0, "chalcogens": {"Te": 50, "Se": 50}}, "nominal_atomic_percent": {"Ge": 39, "Se": 30.5, "Te": 30.5}, "method": "One small cell of this glass, which a learned potential quenched from the melt. r²SCAN-D3 in the DFT code relaxed the atoms without spin, in a cell whose volume the potential had set, and HSE06 was run on the result. A gap lies between a cell's highest filled and lowest empty levels at Γ. The gap without tail states leaves about four orbitals per hundred atoms out of each band. The formation energy is from the elements' crystals, with no correction. The quench is many orders of magnitude faster than any real melt's, and the glass has no hydrogen or pores, so a deposited film may be denser or lighter. This composition may crystallise or unmix when it is really melted. In tests r²SCAN-D3 lowered the potential's resting cells by 20 to 75 meV/atom, so the potential's structures are approximate.", "check_against_measurements": "None of these values has been checked against measurements.", "atoms_in_the_cell": {"Ge": 31, "Se": 24, "Te": 24}, "shows_crystalline_order": false, "formation_energy_ev_per_atom": -0.078, "r2scan_gap_ev": 0.473, "r2scan_gap_without_tail_states_ev": 1.317, "hse06_gap_ev": 0.866, "hse06_gap_without_tail_states_ev": 1.72, "relaxation": {"converged": true, "steps": 10, "energy_change_ev": -1.765, "largest_force_left_ev_per_angstrom": 0.022}, "structure_from_the_learned_potential": {"cubic_cell_side_angstrom": 13.538, "positions_angstrom": {"Ge": [[12.311, 8.117, 9.092], [1.012, 9.563, 1.729], [4.62, 10.081, 7.289], [5.354, 3.31, 3.058], [1.625, 13.356, 12.182], [10.291, 0.49, 10.852], [6.413, 1.668, 12.041], [7.05, 3.666, 10.507], [8.125, 8.839, 6.079], [7.194, 11.361, 12.566], [9.166, 3.62, 3.29], [1.7, 3.107, 1.712], [1.996, 7.85, 7.374], [1.236, 11.244, 3.739], [10.208, 8.315, 12.025], [2.701, 0.724, 4.487], [10.119, 5.62, 6.474], [7.367, 7.662, 4.004], [12.924, 3.137, 12.237], [12.293, 13.084, 5.368], [11.635, 2.895, 8.662], [3.758, 10.411, 11.382], [3.007, 5.569, 0.185], [3.536, 8.158, 4.11], [11.185, 9.775, 3.351], [10.516, 9.453, 5.727], [9.218, 4.602, 11.397], [3.629, 3.997, 10.443], [9.071, 10.142, 2.02], [0.481, 9.525, 12.759], [11.298, 1.851, 5.067]], "Se": [[3.956, 3.1, 0.853], [12.764, 8.161, 2.578], [8.79, 6.533, 12.774], [0.864, 5.279, 1.392], [1.776, 4.844, 11.646], [2.338, 13.027, 2.517], [4.033, 10.369, 4.947], [11.818, 7.596, 6.579], [12.564, 3.327, 6.493], [3.171, 8.471, 1.773], [5.456, 5.347, 11.134], [0.388, 1.489, 0.429], [2.305, 8.546, 11.518], [11.296, 2.627, 2.798], [5.97, 9.515, 11.671], [1.549, 7.349, 5.089], [12.506, 7.667, 12.266], [4.303, 7.849, 8.01], [9.611, 1.706, 8.78], [7.432, 3.201, 1.722], [7.036, 8.854, 2.0], [12.301, 11.999, 3.147], [3.292, 11.816, 13.243], [9.536, 10.495, 13.169]], "Te": [[7.093, 10.856, 7.345], [9.638, 6.235, 3.696], [6.168, 12.583, 1.139], [1.254, 13.078, 6.336], [0.859, 5.744, 8.39], [8.407, 12.581, 2.722], [4.008, 1.427, 10.836], [9.905, 9.281, 9.656], [5.334, 0.709, 4.766], [1.786, 3.123, 4.308], [8.774, 2.389, 5.562], [5.264, 6.173, 4.409], [5.216, 1.018, 7.553], [0.67, 9.921, 8.188], [11.151, 5.214, 9.762], [3.112, 4.197, 7.891], [13.439, 1.628, 10.019], [6.438, 3.516, 7.853], [10.061, 2.489, 12.789], [10.84, 11.7, 7.027], [3.449, 11.692, 9.077], [7.899, 6.73, 7.569], [7.562, 13.149, 10.663], [13.039, 11.717, 11.807]]}}, "structure_relaxed_by_dft": {"cubic_cell_side_angstrom": 13.538, "positions_angstrom": {"Ge": [[12.328, 8.168, 8.926], [0.887, 9.632, 1.653], [4.55, 10.179, 7.229], [5.139, 3.08, 3.332], [1.545, 13.382, 12.044], [10.504, 0.475, 11.007], [6.694, 1.684, 12.057], [7.191, 3.573, 10.396], [7.992, 8.822, 6.119], [7.176, 11.333, 12.498], [8.919, 3.365, 3.523], [1.717, 3.027, 1.649], [1.855, 7.919, 7.382], [1.072, 11.09, 3.723], [10.259, 8.336, 11.883], [2.555, 0.606, 4.47], [9.998, 5.61, 6.686], [7.308, 7.605, 4.045], [13.03, 3.339, 12.312], [12.248, 13.114, 5.297], [11.738, 2.872, 8.741], [3.798, 10.403, 11.266], [3.515, 5.37, 0.376], [3.414, 8.227, 4.086], [11.108, 9.83, 3.364], [10.378, 9.49, 5.738], [9.311, 4.585, 11.227], [3.851, 4.176, 10.441], [9.02, 10.266, 2.053], [0.527, 9.467, 12.692], [11.315, 1.892, 5.152]], "Se": [[4.02, 2.697, 1.007], [12.533, 8.21, 2.477], [8.866, 6.528, 12.613], [1.23, 5.312, 1.462], [2.139, 4.753, 11.922], [2.148, 12.902, 2.512], [4.049, 10.436, 4.862], [11.644, 7.578, 6.487], [12.652, 3.268, 6.574], [2.998, 8.437, 1.753], [5.759, 5.305, 11.275], [0.306, 1.529, 0.401], [2.359, 8.516, 11.401], [11.203, 2.81, 2.947], [6.009, 9.478, 11.553], [1.491, 7.342, 5.088], [12.468, 7.637, 12.412], [4.214, 7.944, 7.897], [9.786, 1.555, 8.857], [7.275, 2.913, 1.946], [7.138, 8.813, 2.014], [12.132, 12.04, 3.1], [3.326, 11.818, 13.086], [9.493, 10.421, 13.164]], "Te": [[7.006, 10.977, 7.163], [9.404, 5.996, 3.834], [6.046, 12.433, 1.076], [1.123, 13.079, 6.393], [0.87, 5.854, 8.607], [8.479, 12.787, 2.344], [4.32, 1.55, 10.677], [10.193, 9.64, 9.685], [5.163, 0.535, 4.635], [1.66, 3.011, 4.209], [8.783, 1.96, 5.701], [5.131, 6.23, 4.193], [5.142, 1.099, 7.939], [0.463, 9.997, 7.998], [11.228, 5.286, 9.659], [3.293, 4.598, 7.932], [0.048, 1.732, 10.142], [6.373, 3.656, 7.808], [10.165, 2.595, 12.772], [10.645, 11.837, 6.897], [3.515, 11.841, 9.036], [7.88, 6.869, 7.771], [7.744, 13.132, 10.669], [13.073, 11.658, 11.783]]}}, "run_times": ["a learned potential's quench at 0.5 K/ps in LAMMPS, 4 melts to a run, 4 runs (400 atoms): 5,595 to 7,848 s each on 4 vCPUs (AMD EPYC).", "a learned potential's quench of 6 small cells in LAMMPS (79 atoms): 250 s on 4 vCPUs (AMD EPYC).", "r²SCAN-D3 relaxation, 6 runs (78 to 82 atoms): 123 to 411 s each on 16 vCPUs (AMD EPYC, Intel Xeon).", "r²SCAN-D3 single point, 6 runs (78 to 82 atoms): 11 to 21 s each on 16 vCPUs (AMD EPYC).", "HSE06 single point, 6 runs (78 to 82 atoms): 40 to 85 s each on 16 vCPUs (AMD EPYC, Intel Xeon)."]}